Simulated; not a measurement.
{"material": "amorphous Sb₂₂Ge₁₈S₆₀", "family": "chalcogenide glasses", "design": {"Ge": 18, "As": 0, "Sb": 22, "Si": 0, "Ga": 0, "chalcogens": {"S": 100}}, "nominal_atomic_percent": {"Sb": 22, "Ge": 18, "S": 60.0}, "method": "One small cell of this glass, which a learned potential quenched from the melt. r²SCAN-D3 in the DFT code relaxed the atoms without spin, in a cell whose volume the potential had set, and HSE06 was run on the result. A gap lies between a cell's highest filled and lowest empty levels at Γ. The gap without tail states leaves about four orbitals per hundred atoms out of each band. The formation energy is from the elements' crystals, with no correction. The quench is many orders of magnitude faster than any real melt's, and the glass has no hydrogen or pores, so a deposited film may be denser or lighter. This composition may crystallise or unmix when it is really melted. In tests r²SCAN-D3 lowered the potential's resting cells by 20 to 75 meV/atom, so the potential's structures are approximate.", "check_against_measurements": "None of these values has been checked against measurements.", "atoms_in_the_cell": {"Ge": 15, "S": 49, "Sb": 18}, "shows_crystalline_order": false, "formation_energy_ev_per_atom": -0.222, "r2scan_gap_ev": 1.199, "r2scan_gap_without_tail_states_ev": 1.814, "hse06_gap_ev": 1.664, "hse06_gap_without_tail_states_ev": 2.271, "relaxation": {"converged": true, "steps": 33, "energy_change_ev": -4.165, "largest_force_left_ev_per_angstrom": 0.023}, "structure_from_the_learned_potential": {"cubic_cell_side_angstrom": 13.224, "positions_angstrom": {"Ge": [[8.429, 12.935, 5.547], [6.786, 12.144, 12.8], [4.529, 0.354, 1.02], [0.374, 7.21, 4.514], [11.72, 9.998, 10.359], [9.008, 7.736, 9.51], [5.181, 13.165, 10.503], [0.226, 2.098, 1.84], [4.394, 3.714, 1.208], [0.035, 2.72, 10.482], [1.656, 12.373, 5.537], [11.373, 5.331, 9.431], [5.525, 10.521, 4.813], [3.239, 6.138, 3.28], [12.672, 12.943, 12.301]], "S": [[11.179, 5.417, 7.046], [5.355, 3.012, 3.172], [11.84, 2.024, 5.647], [3.264, 10.479, 5.207], [8.967, 0.802, 7.42], [4.444, 11.987, 12.481], [7.83, 4.836, 1.301], [0.756, 6.586, 12.062], [6.538, 8.779, 5.743], [11.59, 8.109, 4.236], [6.909, 8.489, 9.365], [1.807, 7.834, 2.935], [11.25, 6.057, 1.319], [6.226, 12.488, 5.611], [1.061, 11.35, 7.773], [7.746, 10.22, 13.219], [11.135, 2.244, 2.064], [5.268, 6.821, 2.725], [1.527, 4.072, 9.494], [3.305, 5.326, 5.351], [3.827, 6.936, 10.328], [3.38, 2.008, 0.15], [0.725, 0.515, 10.526], [4.299, 12.298, 8.677], [3.563, 0.015, 2.988], [12.927, 8.49, 9.291], [3.643, 8.225, 0.304], [1.146, 7.729, 6.509], [13.163, 3.285, 12.683], [13.136, 4.982, 4.08], [10.923, 10.866, 1.777], [0.172, 11.001, 4.323], [2.461, 4.726, 1.752], [10.824, 11.607, 9.09], [8.511, 8.098, 2.757], [9.841, 11.215, 5.248], [6.759, 0.492, 1.165], [9.073, 5.571, 9.901], [5.436, 10.32, 2.594], [4.784, 2.287, 6.63], [10.01, 8.832, 11.194], [4.627, 2.065, 10.201], [0.419, 13.109, 1.052], [11.264, 2.929, 9.562], [8.714, 1.3, 4.035], [7.368, 12.814, 10.745], [9.643, 8.377, 7.456], [12.892, 10.718, 12.114], [10.606, 0.454, 12.148]], "Sb": [[8.544, 10.566, 2.345], [3.251, 2.903, 4.843], [10.713, 2.801, 12.962], [3.234, 1.314, 8.278], [12.539, 13.097, 8.182], [5.538, 7.539, 12.138], [2.151, 8.513, 11.568], [9.492, 2.714, 5.933], [6.761, 5.131, 3.651], [10.679, 5.89, 3.7], [3.017, 10.84, 2.704], [7.733, 9.974, 7.538], [2.542, 5.015, 11.548], [9.125, 7.056, 0.625], [13.061, 3.99, 6.5], [6.162, 4.705, 12.642], [11.47, 12.368, 3.62], [12.666, 9.458, 7.027]]}}, "structure_relaxed_by_dft": {"cubic_cell_side_angstrom": 13.224, "positions_angstrom": {"Ge": [[8.369, 12.664, 5.667], [6.964, 12.254, 12.84], [4.553, 0.581, 0.864], [0.485, 7.219, 4.613], [11.315, 10.023, 10.328], [8.962, 7.317, 9.671], [5.195, 12.943, 10.386], [0.417, 2.128, 1.701], [4.453, 3.966, 0.944], [0.178, 2.626, 10.541], [1.902, 12.374, 5.827], [11.437, 5.116, 8.824], [5.609, 10.565, 5.141], [3.363, 6.266, 3.103], [12.488, 12.975, 12.312]], "S": [[10.072, 4.648, 6.799], [5.396, 3.164, 2.822], [12.559, 2.074, 5.585], [3.339, 10.488, 5.256], [9.22, 0.937, 7.114], [4.589, 12.025, 12.596], [8.106, 4.547, 1.48], [0.536, 7.122, 12.137], [6.21, 8.676, 6.086], [11.731, 8.092, 4.21], [6.793, 7.447, 9.343], [1.893, 7.946, 3.034], [11.229, 6.302, 1.011], [6.186, 12.47, 6.149], [0.811, 11.362, 7.694], [8.294, 10.753, 0.344], [11.325, 2.516, 2.118], [5.358, 6.893, 2.374], [1.852, 3.805, 9.627], [3.661, 5.497, 5.181], [3.467, 7.346, 10.249], [3.375, 2.181, 13.186], [0.605, 0.431, 10.594], [3.935, 12.0, 8.919], [3.659, 0.121, 2.832], [12.731, 8.592, 9.384], [3.524, 8.599, 0.253], [1.109, 7.679, 6.678], [13.184, 3.429, 12.658], [0.169, 5.049, 4.194], [11.12, 10.922, 2.423], [0.645, 11.259, 4.237], [2.491, 4.831, 1.672], [10.467, 11.509, 8.946], [8.654, 7.615, 2.998], [9.25, 10.659, 5.809], [6.769, 0.919, 0.779], [9.636, 5.37, 10.368], [5.716, 10.393, 2.934], [4.435, 2.435, 6.737], [9.525, 8.954, 11.13], [4.918, 1.855, 10.06], [0.46, 13.137, 0.917], [11.545, 2.834, 9.413], [8.74, 0.097, 3.591], [7.319, 12.386, 10.645], [9.59, 7.939, 7.603], [12.276, 10.746, 12.228], [10.502, 0.68, 12.206]], "Sb": [[8.752, 10.838, 2.903], [2.816, 3.156, 5.02], [10.717, 3.017, 13.079], [3.123, 1.297, 8.457], [11.925, 12.926, 7.432], [5.375, 7.888, 11.847], [1.908, 8.969, 11.615], [10.1, 2.694, 5.478], [6.772, 5.18, 3.455], [10.631, 6.03, 3.418], [3.232, 10.868, 2.73], [7.776, 9.609, 7.757], [2.488, 5.402, 11.659], [8.862, 6.764, 0.669], [0.431, 4.07, 6.5], [5.533, 4.969, 11.956], [11.855, 12.655, 3.988], [12.55, 9.371, 7.065]]}}, "run_times": ["a learned potential's quench at 0.5 K/ps in LAMMPS, 4 melts to a run, 4 runs (400 atoms): 8,030 to 8,087 s each on 4 vCPUs (Intel Xeon).", "a learned potential's quench of 6 small cells in LAMMPS (82 atoms): 236 s on 4 vCPUs (AMD EPYC).", "r²SCAN-D3 relaxation, 6 runs (80 to 82 atoms): 152 to 346 s each on 16 vCPUs (AMD EPYC, Intel Xeon).", "r²SCAN-D3 single point, 6 runs (80 to 82 atoms): 9 to 36 s each on 16 vCPUs (AMD EPYC, Intel Xeon).", "HSE06 single point, 6 runs (80 to 82 atoms): 72 to 149 s each on 16 vCPUs (AMD EPYC, Intel Xeon)."]}